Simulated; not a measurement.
{"property": "nucleation of a metal on a surface: a small cluster", "metal": "Ti", "atoms": 2, "substrate": "Ru(0001), with a quarter layer of O in hcp hollows (2×2)", "series": ["Ti clusters on Ru(0001), with a quarter layer of O in hcp hollows (2×2), by the number of atoms", "Clusters of 2 atoms on Ru(0001), with a quarter layer of O in hcp hollows (2×2), by the metal", "Clusters of 2 Ti atoms, by the substrate"], "slab": "The slab was cut from the bulk crystal, with 4 atomic layers. The lowest 2 are held at the bulk's places. Its cell has 68 atoms.", "method": "Plane-wave PAW DFT, with a dipole correction, a 3×3 k-mesh and 0.15 eV of Gaussian smearing, from which the energies are extrapolated to none. r²SCAN+rVV10 (cutoff 570 eV) chose the structures. RPBE (510 eV) and PBEsol (510 eV) relaxed those again wherever they give a value, with no wider search. All are on r²SCAN+rVV10's lattice. In the DFT code each final energy had a search for lower electronic states with collinear spins, which doesn't try every magnetic order. There is no spin–orbit, zero-point or thermal term, and no vibrations were calculated. The free atom is in each method's lowest state, which needn't be the real atom's.", "search": "The learned potentials PET-MAD-S v1.6.0 and PET-OMat-S v1.0.0 (with D3) and a third one relaxed 430 random, grown and altered starts, and any that split or came within 4.3 Å of its periodic image was dropped. r²SCAN+rVV10 at 450 eV on a 2×2 k-mesh shifted off Γ began to relax 8 of their low structures, and went on with 1, of which 1 had the full settings. A potential also chose some of the relaxations' steps, but every structure here ends on DFT's own forces (at most 0.06 eV/Å, or 0.08 in the other relaxed methods).", "definitions": "On the learned potentials most of this metal's clusters break bonds of this surface, so flat and heaped ones aren't compared. The energies are of the lowest structure that was met by relaxing clusters onto the surface, and include any reaction, so the binding against free atoms is only a lower bound. A positive binding is a gain.", "known_errors": "This method missed our own marks against measurements. In r²SCAN+rVV10, dimers' binding on metals had a median error of 47% (0.09 eV; always guessing the measured median gives 34%), too strong in 6 of 14, with the right sign in 10 of 11 changes over 0.1 eV. Lone atoms' binding, nearly all on metals, had a median error of 26% (0.53 eV; always guessing the measured median gives 15%), too strong in 21 of 26, with the right sign in 48 of 62 changes over 0.1 eV. Whether the flat cluster of six is the lower gave the observed wetting in 50 of 59 pairs, and wrongly said 'wets' in 9 and 'does not wet' in 0, while guessing that metals alone are wetted gets 50. No nitride, silica or passivated face was among these. A search of twice the effort from another seed, on 5 random pairs of this sort, ended over 0.1 eV lower for 3 of 10 structures and as much higher for 1 (by at most 0.6 eV, or 4% of that one's binding against free atoms).", "doubts": ["Some of these results are doubtful; see the notes after them."], "energies_eV": {"binding per atom, against lone adatoms": {"r²SCAN+rVV10": 1.04, "RPBE": 0.89, "PBEsol": 0.96}, "energy per atom over the bulk metal": {"r²SCAN+rVV10": -2.46, "RPBE": -2.41, "PBEsol": -2.19}, "binding per atom, against free atoms": {"r²SCAN+rVV10": 7.33, "RPBE": 7.22, "PBEsol": 8.01}}, "agreement_on_the_sign": {"binding per atom, against lone adatoms": "all 3 methods agree"}, "structures_in_r²SCAN+rVV10": {"surface_cell_ang": [[10.79, 0.0], [-5.39, 9.34]], "lowest": {"shape": "a line", "distances_between_neighbours_ang": [2.97], "each_atom's_nearest_in_the_slab_ang": ["O 1.75, O 1.84, O 1.98", "O 1.83, O 1.85"], "heights_over_the_clean_slab's_highest_atom_but_H_ang": [1.02, 0.86], "slab_bonds_parted": {"O–Ru": 8}, "largest_move_of_a_slab_atom_but_H_ang": 3.03, "bader_charge_e": 3.69, "atoms'_Hirshfeld_moments_muB": [0.0, 0.0], "moment_of_the_cell_muB": 0.0, "work_function_eV": 4.91, "binding_within_the_cluster_lifted_off_and_frozen_eV": 1.18, "binding_of_that_frozen_cluster_to_the_slab_eV": 13.49, "distance_to_its_periodic_image_ang": 8.0, "atoms_from_its_middle_ang": ["Ti -0.39 -1.43 0.08", "Ti 0.39 1.43 -0.08"], "nearest_slab_atoms_ang": ["O -2.10 -1.77 -0.09", "O 0.08 0.05 1.07", "O -0.39 3.08 -0.38", "O 0.62 -3.00 -0.58", "Ru -0.58 0.64 -2.14", "Ru 0.86 -1.65 -2.14", "Ru 0.78 3.11 -2.12", "Ru -1.98 -1.63 -2.11", "Ru 2.20 0.69 -2.08", "Ru -0.54 -3.96 -2.08", "Ru -1.81 3.01 -2.04"]}}, "lone_adatom": {"binding_against_the_free_atom_eV": {"r²SCAN+rVV10": 6.29, "RPBE": 6.34, "PBEsol": 7.06}, "in_r²SCAN+rVV10": {"each_atom's_nearest_in_the_slab_ang": ["O 1.75, O 1.75"], "heights_over_the_clean_slab's_highest_atom_but_H_ang": [0.95], "slab_bonds_parted": {"O–Ru": 4}, "largest_move_of_a_slab_atom_but_H_ang": 1.72, "bader_charge_e": 1.79, "atoms'_Hirshfeld_moments_muB": [0.0], "moment_of_the_cell_muB": 0.0, "work_function_eV": 4.63}}, "free_atom's_unpaired_electrons": {"r²SCAN+rVV10": 4.0, "RPBE": 3.7, "PBEsol": 4.0}, "bulk_metal_cohesive_energy_eV": {"r²SCAN+rVV10": 4.88, "RPBE": 4.81, "PBEsol": 5.82}, "clean_slab_in_r²SCAN+rVV10": {"work_function_eV": 5.3}, "notes_on_the_results": {"doubts": ["On the learned potentials, bonds of the slab parted under 100% of the clusters of four that were let down on it. Such structures are many, so a lower one may well have been missed, for the lone adatom too.", "The clean slab is magnetic in r²SCAN+rVV10, which may be an artefact, and the energies there include whatever of that magnetism the metal quenches."]}, "run_times": ["relaxations with a learned potential, and not DFT, 3 runs (69 to 70 atoms): 9 to 17 s each on one shared H100.", "search for a cluster's structures on the learned potential PET-MAD-S v1.6.0, 2 runs (69 to 70 atoms): 605 to 1,174 s each on 8 vCPUs (AMD EPYC).", "search for a cluster's structures on the learned potential PET-OMat-S v1.0.0, 2 runs (69 to 70 atoms): 331 to 966 s each on 8 vCPUs (AMD EPYC).", "r²SCAN+rVV10 points of a first look at a cluster, in the DFT code, 8 runs (69 to 70 atoms): 219 to 894 s each on 8 vCPUs (AMD EPYC, Intel Xeon).", "r²SCAN+rVV10 points of a first look at a cluster (first steps chosen on PET-MAD-S v1.6.0, corrected to them), in the DFT code, 3 runs (69 to 70 atoms): 218 to 274 s each on 8 vCPUs (AMD EPYC).", "r²SCAN+rVV10 points of a first look at a cluster (first steps chosen on PET-OMat-S v1.0.0, corrected to them), in the DFT code, 5 runs (69 to 70 atoms): 257 to 492 s each on 8 vCPUs (AMD EPYC).", "r²SCAN+rVV10 points that relax a cluster, with the search for lower states (first steps chosen on PET-OMat-S v1.0.0, corrected to them), in the DFT code, 2 runs (69 to 70 atoms): 2,732 to 3,662 s each on 16 vCPUs (AMD EPYC).", "RPBE points that relax a cluster, with the search for lower states (first steps chosen on PET-OMat-S v1.0.0, corrected to them), in the DFT code, 2 runs (69 to 70 atoms): 413 to 468 s each on 16 vCPUs (AMD EPYC).", "PBEsol points that relax a cluster, with the search for lower states (first steps chosen on PET-OMat-S v1.0.0, corrected to them), in the DFT code, 2 runs (69 to 70 atoms): 317 to 699 s each on 16 vCPUs (AMD EPYC, AMD EPYC 9755).", "r²SCAN+rVV10 single points of a cluster lifted off its slab, with the search for lower states, in the DFT code (2 atoms): 592 s on 8 vCPUs (Intel Xeon).", "r²SCAN+rVV10 relaxation of a clean slab (68 atoms): 922 s on 16 vCPUs (AMD EPYC).", "test of whether clusters break a slab's bonds, on the learned potential PET-MAD-S v1.6.0 (72 atoms): 417 s on 4 vCPUs (AMD EPYC).", "test of whether clusters break a slab's bonds, on the learned potential PET-OMat-S v1.0.0 (72 atoms): 189 s on 4 vCPUs (AMD EPYC).", "drawing of a cluster's random starts, 5 runs (69 to 71 atoms): 2 to 3 s each on 4 vCPUs (AMD EPYC).", "r²SCAN+rVV10 points that relax a cluster, with the search for lower states (first steps chosen on PET-MAD-S v1.6.0, corrected to them), in the DFT code (69 atoms): 6,598 s on 16 vCPUs (Intel Xeon).", "RPBE relaxation of a clean slab, 2 runs (68 atoms): 31 to 399 s each on 16 vCPUs (AMD EPYC).", "PBEsol relaxation of a clean slab, 2 runs (68 atoms): 29 to 449 s each on 16 vCPUs (AMD EPYC).", "r²SCAN+rVV10 single point of a clean slab, with the search for lower states, in the DFT code (68 atoms): 1,071 s on 16 vCPUs (AMD EPYC).", "r²SCAN+rVV10 states of a free atom in the DFT code (1 atoms): 54 s on 8 vCPUs (AMD EPYC).", "r²SCAN+rVV10 relaxation of a bulk metal in the DFT code (2 atoms): 18 s on 8 vCPUs (AMD EPYC).", "RPBE single point of a clean slab, with the search for lower states, in the DFT code (68 atoms): 249 s on 16 vCPUs (AMD EPYC).", "RPBE states of a free atom in the DFT code (1 atoms): 61 s on 8 vCPUs (AMD EPYC).", "RPBE relaxation of a bulk metal in the DFT code (2 atoms): 9 s on 8 vCPUs (AMD EPYC).", "PBEsol single point of a clean slab, with the search for lower states, in the DFT code (68 atoms): 247 s on 16 vCPUs (AMD EPYC).", "PBEsol states of a free atom in the DFT code (1 atoms): 69 s on 8 vCPUs (AMD EPYC).", "PBEsol relaxation of a bulk metal in the DFT code (2 atoms): 9 s on 8 vCPUs (AMD EPYC)."]}